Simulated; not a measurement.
{"subject": "Segregation of Ti to the (10-11)[1-210] symmetric tilt boundary of Ru (hcp)", "series": ["Guests at the (10-11)[1-210] symmetric tilt boundary of Ru (hcp), in which the guest changes", "Ti at the grain boundaries of Ru (hcp), in which the boundary changes", "Ti at the (10-11)[1-210] symmetric tilt boundary of hcp metals, in which the host changes"], "method": "Plane-wave PAW r²SCAN, at a cutoff of 450 eV, with no spin–orbit coupling, zero-point energy or entropy. The periodic cell has 140 sites and one guest for every 0.66 nm² of the boundary, 8.3 Å from its images. Its size is fixed, and its second boundary, whose atoms are held, is 14.4 Å away. The learned potential PET-MAD proposed forms at the boundary from 19 starts. r²SCAN relaxed 4 of those forms, mostly the likeliest to be lowest. The perfect crystal, in a cell of 96 sites, was searched likewise. The starts had the guest both on sites and in holes, and an atom that it replaces goes to the perfect crystal. A guest beside a vacancy wasn't tried, and a large one may lie lower there. Relaxations ran to 0.015 eV/Å, looser than the program's default, on 6 k-points with a Gaussian smearing of 0.25 eV. Each energy is a single point on 29 k-points, at a smearing of 0.15 eV, with a search for lower electronic states, extrapolated to no smearing. In those the program solves a few k-points and interpolates to the rest, which isn't its default, and the search's trials take a coarser mesh. The other cells' meshes are about as dense. The other methods are such single points on r²SCAN's lowest structures, scaled to their own volume of Ru: PBEsol (360 eV, lengths × 0.9954) and RPBE (360 eV, lengths × 1.0116). Neighbours are an element's atoms up to 1.25 times as far as its nearest. A segregation energy is a form's energy less that of the guest's lowest form in the perfect crystal, so a negative one means that the boundary binds it. Whether the guest would dissolve or precipitate isn't tested.", "known_errors": "In our tests on 14 cases in metals, twice the area moved the lowest segregation energy by 0.04 eV on average (6% of the mean size, and at most 0.20 eV), and the change in the work of separation by 0.05 eV on average (5% of the mean size, and at most 0.39 eV). Harder searches on other potentials found a form over 0.05 eV lower, in the bulk or at the boundary, in none of 40 random cases, and on the faces in 1 of 40.", "lab_check": "This sort missed its lab check, of segregation energies in metals. Differences between guests' enthalpies in one metal were off by 0.43 eV, or 139% of their measured size. The median of three of our higher-energy boundaries stood for a polycrystal. Ours is the lowest site's energy at 0 K, while a measurement is made hot, and averages over many sites.", "clean_boundary": {"method": "r²SCAN", "crystal": "hcp", "disorientation_deg": 57.59, "energy_J_m2": 0.591, "excess_volume_A": 0.06, "work_of_separation_J_m2": 5.73, "roomiest_hole_radius_A": 1.89, "roomiest_hole_radius_in_the_bulk_A": 1.89, "repeat_in_coincidence_cells": 1, "found_by": "A search of 1,969 trials on interatomic potentials, ranked by the learned PET-MAD, varied the grains' slide, the boundary's number of atoms and its repeat, at the crystal's composition. r²SCAN relaxed the lowest candidates, and this is the lowest of those that ended soundly, or the simplest that ties with it."}, "in_the_perfect_crystal": [{"form": "in place of Ru", "r²SCAN": {"site_without_the_guest": {"neighbours": "12 Ru at a mean 2.67 Å", "Voronoi_volume_A3": 13.5}, "guest_to_neighbours_A": {"Ru": [2.66, 2.66, 2.66, 2.66, 2.66, 2.66, 2.72, 2.73, 2.73, 2.73, 2.73, 2.73]}, "guest_Voronoi_volume_A3": 13.8, "largest_move_of_the_host_A": 0.02, "guest_Bader_charge_e": 1.45}}], "at_the_boundary": [{"form": "in place of Ru, on the plane (the roomiest site)", "such_places_per_nm2": 7.6, "r²SCAN": {"site_without_the_guest": {"neighbours": "13 Ru at a mean 2.75 Å", "Voronoi_volume_A3": 14.1}, "guest_to_neighbours_A": {"Ru": [2.62, 2.62, 2.63, 2.72, 2.72, 2.76, 2.76, 2.76, 2.76, 2.9, 2.9, 2.9, 2.9]}, "guest_Voronoi_volume_A3": 14.4, "largest_move_of_the_host_A": 0.04, "guest_Bader_charge_e": 1.46, "segregation_energy_eV": -0.25}}, {"form": "in place of Ru, 2.3 Å from the plane", "such_places_per_nm2": 15.21, "r²SCAN": {"site_without_the_guest": {"neighbours": "12 Ru at a mean 2.69 Å", "Voronoi_volume_A3": 13.7}, "guest_to_neighbours_A": {"Ru": [2.49, 2.61, 2.67, 2.67, 2.71, 2.72, 2.73, 2.73, 2.75, 2.75, 2.87, 2.87]}, "guest_Voronoi_volume_A3": 14.1, "largest_move_of_the_host_A": 0.05, "guest_Bader_charge_e": 1.45, "segregation_energy_eV": -0.12}}, {"form": "in place of Ru, 1.9 Å from the plane", "such_places_per_nm2": 15.21, "r²SCAN": {"site_without_the_guest": {"neighbours": "12 Ru at a mean 2.68 Å", "Voronoi_volume_A3": 13.6}, "guest_to_neighbours_A": {"Ru": [2.58, 2.64, 2.64, 2.69, 2.69, 2.69, 2.72, 2.72, 2.74, 2.74, 2.76, 2.76]}, "guest_Voronoi_volume_A3": 13.9, "largest_move_of_the_host_A": 0.06, "guest_Bader_charge_e": 1.45, "segregation_energy_eV": -0.05}}, {"form": "in place of Ru, on the plane (the tightest site)", "such_places_per_nm2": 7.6, "r²SCAN": {"site_without_the_guest": {"neighbours": "11 Ru at a mean 2.61 Å", "Voronoi_volume_A3": 13.0}, "guest_to_neighbours_A": {"Ru": [2.52, 2.52, 2.62, 2.62, 2.65, 2.65, 2.65, 2.65, 2.65, 2.72, 2.72]}, "guest_Voronoi_volume_A3": 13.3, "largest_move_of_the_host_A": 0.05, "guest_Bader_charge_e": 1.42, "segregation_energy_eV": -0.04}}], "lowest_form": {"segregation_energy_eV": {"r²SCAN": -0.25, "PBEsol": -0.27, "RPBE": -0.25}, "agreement": "The methods agree on the sign. In r²SCAN, PBEsol and RPBE the boundary binds the guest. They span 0.02 eV, or 7% of the largest."}, "cohesion": {"method": "The cell is parted at the weakest cut that was found for the clean boundary (others may be as weak) by 13 Å of vacuum, with a dipole correction, and relaxed. The change in the work of separation is the guest's energy on the faces less that in its lowest form at the boundary (Rice and Wang's measure), so a positive one strengthens it and a negative one embrittles it. This is ideal brittle parting, with no plasticity, and it matters only as far as the guest gathers there. r²SCAN relaxed 3 of the potential's forms on the faces.", "lab_check": "This sort passed its lab check, of the sign of a guest's effect on cohesion in metals. Most of those measurements are loose, and the size of the change is unchecked.", "with_the_guest_in_its_lowest_form_on_or_just_under_either_face": {"form": "in place of Ru, 0.2 Å beyond the outermost plane of a face", "r²SCAN": {"site_without_the_guest": {"neighbours": "8 Ru at a mean 2.63 Å"}, "guest_to_neighbours_A": {"Ru": [2.57, 2.7, 2.7, 2.72, 2.72, 2.72, 2.76, 2.77]}, "largest_move_of_the_host_A": 0.05, "guest_Bader_charge_e": 1.35, "change_in_work_function_eV": -0.17, "segregation_energy_eV": -0.42}, "change_in_work_of_separation_eV_per_guest": {"r²SCAN": -0.17, "PBEsol": -0.25, "RPBE": -0.11}, "at_this_coverage": {"r²SCAN": {"J_m2": -0.04, "percent_of_the_clean_work": -0.7}}, "agreement": "The methods agree on the sign. In r²SCAN, PBEsol and RPBE it lowers the work of separation of the boundary. They span 0.14 eV, or 56% of the largest."}, "with_the_guest_left_where_that_cut_finds_it": {"form": "in place of Ru, in the outermost plane of a face", "r²SCAN": {"site_without_the_guest": {"neighbours": "9 Ru at a mean 2.65 Å"}, "guest_to_neighbours_A": {"Ru": [2.53, 2.63, 2.63, 2.71, 2.72, 2.73, 2.73, 2.84, 2.84]}, "largest_move_of_the_host_A": 0.07, "guest_Bader_charge_e": 1.37, "change_in_work_function_eV": -0.08, "segregation_energy_eV": -0.21}, "change_in_work_of_separation_eV_per_guest": {"r²SCAN": 0.04, "PBEsol": -0.02, "RPBE": 0.07}, "at_this_coverage": {"r²SCAN": {"J_m2": 0.01, "percent_of_the_clean_work": 0.2}}, "agreement": "In RPBE it raises the work of this parting, which isn't the easiest. In r²SCAN and PBEsol the value is within 0.05 eV of zero. They span 0.09 eV, or 129% of the largest."}}, "structure": {"about": "The lowest form at the boundary, relaxed in r²SCAN, in Å, from the guest outwards. The boundary is normal to z.", "cell": [[6.76, -4.863, 0.0], [6.76, 4.863, 0.0], [0.0, 0.0, 28.861]], "atoms": "Ti 0.00 0.00 0.00; Ru 1.34 -2.25 0.00; Ru -1.34 -2.25 0.00; Ru 0.00 2.63 0.00; Ru -2.72 -0.01 0.00; Ru 2.72 -0.01 0.00; Ru 1.36 1.45 1.92; Ru -1.36 1.45 -1.92; Ru 1.36 1.45 -1.92; Ru -1.36 1.45 1.92; Ru 1.35 -1.15 2.29; Ru 1.35 -1.15 -2.29; Ru -1.35 -1.15 -2.29; Ru -1.35 -1.15 2.29; Ru 2.69 2.60 0.00; Ru -2.69 2.60 0.00; Ru 0.00 -3.42 1.89; Ru 0.00 -3.43 -1.89; Ru 0.00 0.34 -3.97; Ru 0.00 0.34 3.97; Ru 0.00 3.70 -2.28; Ru 0.00 3.70 2.28; Ru 4.05 1.43 1.89; Ru 4.05 1.43 -1.89; Ru -4.05 1.43 -1.89; Ru -4.06 1.43 1.89; Ru -4.05 -1.14 -2.27; Ru 4.05 -1.14 2.27; Ru -4.05 -1.14 2.27; Ru 4.05 -1.14 -2.27; Ru 2.70 0.34 -3.98; Ru -2.70 0.34 -3.98; Ru 2.70 0.34 3.98; Ru -2.70 0.34 3.98; Ru 0.00 -2.28 -4.30; Ru 0.00 -2.28 4.30; Ru -1.35 2.59 -4.31; Ru -1.35 2.59 4.31; Ru 1.35 2.59 4.31; Ru 1.35 2.59 -4.31; Ru 5.41 -0.01 0.00; Ru -5.41 -0.01 0.00; Ru -2.71 -2.27 -4.31; Ru -2.71 -2.27 4.31; Ru 2.71 -2.27 4.31; Ru 2.71 -2.27 -4.31; Ru -1.35 -0.78 -6.02; Ru 1.35 -0.78 -6.02; Ru 1.35 -0.78 6.02; Ru -1.35 -0.78 6.02; Ru 0.00 1.46 -6.36; Ru 0.00 1.46 6.37; Ru 5.40 0.34 3.98; Ru 5.41 0.34 -3.98; Ru -5.41 0.34 -3.98; Ru -5.41 0.34 3.98; Ru -2.70 1.46 -6.37; Ru -2.70 1.46 6.37; Ru 2.71 1.46 -6.37; Ru 2.71 1.46 6.37; Ru 0.00 4.08 6.02; Ru 0.00 4.08 -6.02; Ru -4.06 -0.78 -6.03; Ru 4.06 -0.78 6.03; Ru 4.06 -0.78 -6.03; Ru -4.06 -0.78 6.03; Ru -1.35 -3.40 -6.37; Ru 1.35 -3.40 -6.37; Ru -1.35 -3.40 6.37; Ru 1.35 -3.40 6.37; Ru 0.00 -1.91 8.07; Ru 0.00 -1.91 -8.07; Ru -1.35 0.33 -8.42; Ru 1.35 0.33 -8.42; Ru -1.35 0.33 8.42; Ru 1.35 0.33 8.42; Ru -1.35 2.95 -8.07; Ru 1.35 2.95 -8.07; Ru -1.35 2.95 8.07; Ru 1.35 2.95 8.07; Ru -2.70 -1.91 -8.07; Ru -2.70 -1.91 8.07; Ru 2.70 -1.91 -8.07; Ru 2.70 -1.91 8.07; Ru -4.05 0.33 -8.42; Ru -4.05 0.33 8.42; Ru 4.06 0.33 -8.42; Ru 4.06 0.33 8.42; Ru 0.00 -4.53 -8.42; Ru 0.00 -4.53 8.42; Ru 0.00 1.82 -10.14; Ru 0.00 1.82 10.14; Ru 0.00 -0.80 -10.46; Ru 0.00 -0.80 10.46; Ru -2.70 1.82 -10.14; Ru 2.71 1.82 -10.14; Ru -2.70 1.82 10.14; Ru 2.71 1.82 10.14; Ru -1.35 -3.04 -10.14; Ru 1.35 -3.04 -10.14; Ru -1.35 -3.04 10.14; Ru 1.35 -3.04 10.14; Ru -2.70 -0.80 -10.46; Ru -2.70 -0.80 10.46; Ru 2.71 -0.80 -10.46; Ru 2.71 -0.80 10.46; Ru -5.41 -0.80 -10.46; Ru -5.41 -0.80 10.46; Ru 5.41 -0.80 -10.46; Ru 5.41 -0.80 10.46; Ru -1.35 0.69 -12.15; Ru 1.35 0.69 -12.15; Ru -1.35 0.69 12.16; Ru 1.35 0.69 12.16; Ru -1.35 -1.88 -12.55; Ru 1.35 -1.88 -12.55; Ru -1.35 -1.88 12.55; Ru 1.35 -1.88 12.55; Ru -4.06 0.69 -12.15; Ru -4.05 0.69 12.16; Ru 4.06 0.69 -12.15; Ru 4.06 0.69 12.16; Ru 0.00 -4.17 -12.15; Ru 0.00 -4.17 12.16; Ru 0.00 2.98 -12.55; Ru 0.00 2.98 12.55; Ru -4.05 -1.88 -12.55; Ru -4.05 -1.88 12.55; Ru 4.06 -1.88 -12.55; Ru 4.06 -1.88 12.55; Ru 0.00 -0.46 -14.43; Ru -1.35 1.78 -14.43; Ru 1.35 1.78 -14.43; Ru -2.70 -0.46 -14.43; Ru 2.71 -0.46 -14.43; Ru 0.00 -3.08 -14.43; Ru -4.05 1.78 -14.43; Ru 4.06 1.78 -14.43; Ru -5.41 -0.46 -14.43; Ru 5.41 -0.46 -14.43"}, "run_times": ["relaxations with the learned potential PET-MAD, which propose the guest's sites, 3 runs (96 to 140 atoms): 115 to 204 s each on 16 vCPUs (AMD EPYC).", "r²SCAN relaxation, 10 runs (96 to 140 atoms): 79 to 718 s each on 8 vCPUs (AMD EPYC).", "r²SCAN single point, with a search for lower electronic states, in the DFT code, 2 runs (96 atoms): 659 to 1,084 s each on 8 vCPUs (AMD EPYC).", "PBEsol stresses of the perfect crystal, for its lattice, in the DFT code (2 atoms): 13 s on 16 vCPUs (AMD EPYC).", "PBEsol single point, with a search for lower electronic states, in the DFT code, 2 runs (96 atoms): 295 to 542 s each on 8 vCPUs (AMD EPYC).", "RPBE stresses of the perfect crystal, for its lattice, in the DFT code (2 atoms): 13 s on 16 vCPUs (AMD EPYC).", "RPBE single point, with a search for lower electronic states, in the DFT code, 2 runs (96 atoms): 255 to 546 s each on 8 vCPUs (AMD EPYC).", "r²SCAN single point, with a search for lower electronic states, in the DFT code, 2 runs (140 atoms): 46 to 89 s each on one H100.", "r²SCAN single point, with a search for lower electronic states, in the DFT code, 7 runs (140 atoms): 49 to 105 s each on one H200.", "PBEsol single point, with a search for lower electronic states, in the DFT code, 5 runs (140 atoms): 20 to 44 s each on one H200.", "RPBE single point, with a search for lower electronic states, in the DFT code, 5 runs (140 atoms): 26 to 40 s each on one H200.", "r²SCAN relaxation (140 atoms): 17 s on one H100.", "r²SCAN relaxation, 4 runs (140 atoms): 14 to 32 s each on one H200."]}